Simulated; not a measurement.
{"formula": "V3Ir4Al8", "space_group": "Pm-3m", "property": "magnetocrystalline anisotropy and orbital moments", "method": {"name": "r²SCAN with spin–orbit coupling, by second variation with a local stand-in for r²SCAN's exchange–correlation kernel in the spins' response", "program": "dft", "known_error": "We haven't tested its orbital moments against measurements."}, "notes": ["Orbital moments are means over a site's atoms, within atomic spheres, in second variation, and positive where parallel to the atom's spin.", "The finest k-mesh has 256 points, with 125 empty bands and a smearing of 0.1 eV.", "An element's sites are numbered as they come in the structure.", "The remaining notes are on the crystal's structure and ground state.", "r²SCAN can give a metal moments that are too large, or that the real one lacks, and can choose the wrong order."], "values": {"anisotropy_constant_MJ_per_m3": null, "spin_magnetisation_T": 0.4, "orbital_moments_μB": {"spins along a": {"V": 0.028, "Ir1": 0.003, "Ir2": 0.013}}}, "structure": {"cell": {"a": 6.012}, "sites": [["V", "3c", 0, 0.5, 0.5], ["Ir", "1b", 0.5, 0.5, 0.5], ["Ir", "3d", 0.5, 0, 0], ["Al", "8g", 0.243, 0.243, 0.243]], "relaxed_in": "r²SCAN", "starting_structure": "a guess, made by putting other elements into another crystal's structure, and relaxing or resizing it with learned potentials"}, "ground_state": {"method": "r²SCAN", "program": "dft", "energy_above_hull_meV_per_atom": 0, "magnetic_order": "ferromagnetic"}, "notes_on_the_results": {"notes": ["Spin–orbit coupling is added to the collinear state by second variation. In r²SCAN the spin moments within atomic spheres are V 2.07, Ir1 0.11, Ir2 0.08 μB.", "The crystal and its order are cubic, so to second order in the coupling no direction is favoured. The fourth-order constant that is left isn't calculated. In a metal it is usually some hundredths of a MJ/m³, but can be much more where an atom has a large orbital moment."]}, "run_times": {"this_property": ["r²SCAN single point with force-theorem magnetic anisotropy (15 atoms, 256 k-points, spin-polarised): 24 s on 16 vCPUs (AMD EPYC)."]}}